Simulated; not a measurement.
{"material": "P6₃/mmc V₂AlC(0001) on P2₁/m HfS₃(001)", "family": "metals on semiconductors and insulators", "design": {"substrate": "HfS3", "film": "V2AlC", "fit": 1}, "method": "One abrupt interface between two stoichiometric slabs in vacuum, at 0 K, with the film strained to the substrate. Indices are on the axes of each space group's standard setting. Each crystal was relaxed beforehand in r²SCAN+rVV10 in VASP. The learned potential PET-MAD ranked its faces and endings, and with D3 chose the arrangement, and but for magnetic metals and some other magnets set the film's thinning and inner displacements and each slab's far face, which DFT holds as they are. r²SCAN+rVV10 in our DFT code (PAW, 480 eV, dipole correction) relaxed up to 6 Å on each side of the interface, and the same atoms of each slab alone, for up to three pairs of endings. The values are those of the pair with the highest work of separation less the cost of its two cuts, which is the potential's less what the bare slabs gain in DFT. Band edges are those of the unstrained bulk crystals in HSE06, plus any spin–orbit shift from r²SCAN in VASP, lined up by the atoms' potentials in each slab's middle, and followed to the interface along any field there.", "check_against_measurements": {"summary": "The barriers were compared with published measurements on 249 pairs, whatever face was measured and with a pair's two barriers related by its measured gap, and were 0.45 eV off for electrons and 0.53 for holes (root mean square), with the largest misses on wide gaps. Their differences between two substrates under one metal beat predicting none, though for electrons only narrowly without the gaps of over 5 eV, but those between two metals on one substrate didn't: they were 0.44 eV off against 0.38, though 70% of those measured at 0.2 eV or more had the right sign. The works were compared with those of 62 pairs, mostly from liquid drops on ceramics or glass and then raised by 28% (the median by which the solid metals' calculated surface energies exceed their liquids' measured surface tensions), and were 0.76 J/m² too high on average, most of all on nitrides, SiC and diamond, and their differences were worse than predicting none (1.04 against 0.54 J/m²). The dipole is unchecked. Where two metals' barriers were calculated to differ by 0.65 eV or more, the measured difference was typically a third of that, so a ranking of metals is the calculation's, and may not hold in real contacts. The 25 electron barriers that were calculated at 0.6 eV or less, with 1.5 eV or more for holes, were 0.5 eV too low on average. About a fifth of the library was added after this comparison: most of its magnets, ordered alloys and semimetals, every crystal of over 24 atoms, and those with Pr, Nd or a noble gas. Eleven electron barriers with those metals, seven of them Cr's, were then 0.77 eV off, or 0.43 without Cr on BN, which was 2.2 eV too low. Three more were stopped unfinished.", "properties": {"electron barrier": {"bar": "missed, with an error in a change of substrate of 0.63 eV, against a bar of 0.40 and 1.31 for predicting no change", "least_change_taken_as_resolved": "0.65 eV"}, "hole barrier": {"bar": "missed, with an error in a change of substrate of 0.80 eV, against a bar of 0.40 and 1.71 for predicting no change", "least_change_taken_as_resolved": "0.8 eV"}}, "failed": {"a barrier's change between two metals on one substrate": "an error of 0.44 eV, against a bar of 0.40 and 0.38 for predicting no change", "work of separation": "an error in a change of 1.04 J/m², against a bar of 0.45 and 0.54 for predicting no change"}}, "known_limit": "Against measurements of liquid metals on crystals with a gap, this method's works of separation did worse than predicting no change. They are those of ideal, clean faces, and can be many times the measured ones, above all on diamond, SiC and nitrides.", "warnings": ["Nothing tests how far the two crystals would react in time, or whether this interface could be grown. Other faces, endings or oxygen contents can give very different values."], "caution": "Some of these results are doubtful; see the notes after them.", "substrate": {"formula": "HfS3", "space_group": "P2_1/m", "lattice_lengths_A": [5.096, 3.591, 8.996], "face": "(001)", "cells_in_the_ending": 1, "outer_planes_before_relaxing": "S₂, Hf at 1.6 Å, S at 2.5 Å", "on_the_relaxed_bare_face": "each element's outermost atom lies at a depth of 0.0 Å for S and 1.6 Å for Hf", "hse06_gap_eV": 1.94, "r2scan_rvv10_gap_without_spin_orbit_coupling_eV": 1.41, "spin_orbit_coupling_included": true, "bare_ionisation_energy_eV": 6.54, "bare_electron_affinity_eV": 4.6}, "film": {"formula": "V2AlC", "space_group": "P6_3/mmc", "lattice_lengths_A": [2.88, 2.88, 13.097], "face": "(0001)", "cells_in_the_ending": 1, "outer_planes_before_relaxing": "V, C at 1.1 Å, V at 2.3 Å", "on_the_relaxed_bare_face": "each element's outermost atom lies at a depth of 0.0 Å for V, 1.0 Å for C and 4.3 Å for Al", "note": "The lattice lengths are the unstrained crystal's, and the bare levels the strained film's.", "bare_work_function_eV": 4.87}, "fit": "10 cells of V₂AlC(0001) on 4 of HfS₃(001), with [1-100] along [100], in 73.2 Å² and 176 atoms; the film is strained by +2.2% and −0.2% in the plane and −0.6% along its normal", "values": {"electron_barrier_eV": 0.0, "hole_barrier_eV": 1.94, "work_of_separation_J_per_m2": 3.67, "shortest_distance_across_A": 2.25, "interface_dipole_eV": 0.26}, "standard_errors": {"electron_barrier_eV": 0.2, "hole_barrier_eV": 0.2, "interface_dipole_eV": 0.2}, "definitions": {"electron_barrier_eV": "The substrate's conduction edge less the Fermi level.", "hole_barrier_eV": "The Fermi level less the substrate's valence edge.", "work_of_separation_J_per_m2": "The energy to part the interface into two relaxed slabs, with the film still strained.", "shortest_distance_across_A": "The shortest distance between an atom of the substrate and one of the film.", "interface_dipole_eV": "How far joining raises the film's levels against the substrate's, from where a common vacuum level puts them.", "standard_errors": "Rough allowances for tied endings, a field in a slab, charge in r²SCAN's bands or a semimetal's gap on the k-mesh. They aren't statistical, and leave out the method's own error."}, "search": ["the learned potential PET-MAD, with D3's dispersion, relaxed 32 placings of 2 pairs of endings, and has a work of separation of 4.38 J/m² for this one", "HfS₃ ends, before relaxing and in one cell of its face, in S₂, Hf at 1.6 Å, S at 2.5 Å", "V₂AlC ends, before relaxing and in one cell of its face, in V, C at 1.1 Å, V at 2.3 Å"], "other_endings": [], "bonding": "shortest distance across 2.25 Å (V–S, the film's atom first); contacts within 1.17 times their covalent radii and 0.7 Å of both atoms' shortest: V–S 30.1 per nm² at 2.25–2.58 Å", "structure": {"cell_A": [[0.0, 5.096, 0.0], [-14.364, 0.0, 0.0], [0.0, 0.0, 50.4]], "symbols": "S S Hf S S Hf S S S S Hf S S Hf S S S S Hf S S Hf S S S S Hf S S Hf S S S S Hf S S Hf S S S S Hf S S Hf S S S S Hf S S Hf S S S S Hf S S Hf S S S S Hf S S Hf S S S S Hf S S Hf S S S S Hf S S Hf S S S S Hf S S Hf S S Al V C V Al V C V Al V C V Al V C V Al V C V Al V C V Al V C V Al V C V Al V C V Al V C V Al V C V Al V C V Al V C V Al V C V Al V C V Al V C V Al V C V Al V C V Al V C V Al V C V", "substrate_atoms": 96, "positions_from_the_learned_potential_A": [[-9.87, 4.94, 6.9], [-9.88, 1.92, 6.91], [-8.08, 0.88, 8.46], [-8.08, 3.43, 9.36], [-9.88, 0.87, 10.31], [-9.87, 3.42, 11.2], [-8.08, 2.38, 12.75], [-8.08, 4.45, 12.76], [-9.87, 1.02, 15.81], [-9.87, 3.1, 15.82], [-8.08, 2.05, 17.37], [-8.08, 4.6, 18.27], [-9.87, 2.05, 19.22], [-9.87, 4.6, 20.12], [-8.08, 3.56, 21.67], [-8.08, 0.54, 21.68], [-9.87, 2.2, 24.73], [-9.87, 4.28, 24.74], [-8.08, 3.23, 26.29], [-8.08, 0.65, 27.23], [-9.88, 3.17, 28.15], [-9.89, 0.58, 29.01], [-8.08, 4.58, 30.71], [-6.47, 2.03, 31.0], [-6.28, 4.94, 6.9], [-6.29, 1.92, 6.91], [-4.49, 0.88, 8.46], [-4.49, 3.43, 9.36], [-6.29, 0.87, 10.31], [-6.28, 3.42, 11.2], [-4.49, 2.38, 12.75], [-4.49, 4.45, 12.76], [-6.28, 1.02, 15.81], [-6.28, 3.1, 15.82], [-4.49, 2.05, 17.37], [-4.49, 4.6, 18.27], [-6.28, 2.05, 19.22], [-6.28, 4.6, 20.12], [-4.49, 3.56, 21.67], [-4.49, 0.54, 21.68], [-6.28, 2.2, 24.73], [-6.28, 4.28, 24.74], [-4.49, 3.23, 26.29], [-4.47, 0.69, 27.23], [-6.27, 3.17, 28.15], [-6.26, 0.58, 29.01], [-4.43, 4.87, 30.62], [-2.54, 2.5, 30.97], [-2.69, 4.94, 6.9], [-2.7, 1.92, 6.91], [-0.9, 0.88, 8.46], [-0.9, 3.43, 9.36], [-2.69, 0.87, 10.31], [-2.69, 3.42, 11.2], [-0.9, 2.38, 12.75], [-0.9, 4.45, 12.76], [-2.69, 1.02, 15.81], [-2.69, 3.1, 15.82], [-0.9, 2.05, 17.37], [-0.9, 4.6, 18.27], [-2.69, 2.05, 19.22], [-2.69, 4.6, 20.12], [-0.9, 3.56, 21.67], [-0.9, 0.54, 21.68], [-2.69, 2.2, 24.73], [-2.69, 4.28, 24.74], [-0.9, 3.23, 26.29], [-0.89, 0.72, 27.24], [-2.69, 3.31, 28.14], [-2.67, 0.89, 29.05], [-0.89, 5.09, 30.71], [-13.61, 2.51, 30.97], [-13.46, 4.94, 6.9], [-13.47, 1.92, 6.91], [-11.67, 0.88, 8.46], [-11.67, 3.43, 9.36], [-13.47, 0.87, 10.31], [-13.47, 3.42, 11.2], [-11.67, 2.38, 12.75], [-11.67, 4.45, 12.76], [-13.47, 1.02, 15.81], [-13.47, 3.1, 15.82], [-11.67, 2.05, 17.37], [-11.67, 4.6, 18.27], [-13.47, 2.05, 19.22], [-13.47, 4.6, 20.12], [-11.67, 3.56, 21.67], [-11.67, 0.54, 21.68], [-13.47, 2.2, 24.73], [-13.47, 4.28, 24.74], [-11.67, 3.23, 26.29], [-11.68, 0.69, 27.23], [-13.46, 3.32, 28.14], [-13.48, 0.89, 29.05], [-11.72, 4.88, 30.62], [-9.67, 2.03, 31.0], [-6.63, 1.87, 43.5], [-8.07, 1.01, 41.3], [-6.63, 0.16, 40.19], [-6.63, 1.86, 39.07], [-8.07, 0.99, 36.93], [-6.65, 1.89, 34.77], [-6.62, 0.22, 33.67], [-8.07, 1.08, 32.48], [-9.5, 1.87, 43.5], [-10.94, 1.01, 41.3], [-9.51, 0.16, 40.19], [-9.5, 1.86, 39.07], [-10.94, 0.99, 36.93], [-9.49, 1.89, 34.77], [-9.52, 0.22, 33.67], [-10.97, 0.99, 32.6], [-8.07, 4.42, 43.5], [-9.5, 3.56, 41.3], [-8.07, 2.71, 40.19], [-8.07, 4.4, 39.07], [-9.5, 3.54, 36.93], [-8.07, 4.48, 34.77], [-8.07, 2.78, 33.67], [-9.49, 3.61, 32.59], [-12.38, 1.87, 43.5], [-13.81, 1.01, 41.3], [-12.38, 0.16, 40.19], [-12.38, 1.86, 39.07], [-13.81, 0.99, 36.93], [-12.37, 1.84, 34.79], [-12.42, 0.15, 33.71], [-13.88, 0.95, 32.59], [-10.94, 4.42, 43.5], [-12.38, 3.56, 41.3], [-10.94, 2.71, 40.19], [-10.94, 4.4, 39.07], [-12.38, 3.54, 36.93], [-10.93, 4.41, 34.79], [-10.96, 2.72, 33.66], [-12.4, 3.58, 32.59], [-0.89, 1.87, 43.5], [-2.32, 1.01, 41.3], [-0.89, 0.16, 40.19], [-0.89, 1.86, 39.07], [-2.32, 0.99, 36.93], [-0.89, 1.82, 34.81], [-0.89, 0.09, 33.73], [-2.26, 0.94, 32.59], [-13.81, 4.42, 43.5], [-0.89, 3.56, 41.3], [-13.81, 2.71, 40.19], [-13.81, 4.4, 39.07], [-0.89, 3.54, 36.93], [-13.82, 4.36, 34.8], [-13.83, 2.67, 33.72], [-0.89, 3.45, 32.44], [-3.76, 1.87, 43.5], [-5.2, 1.01, 41.3], [-3.76, 0.16, 40.19], [-3.76, 1.86, 39.07], [-5.2, 0.99, 36.93], [-3.77, 1.84, 34.79], [-3.72, 0.15, 33.71], [-5.17, 0.99, 32.6], [-2.32, 4.42, 43.5], [-3.76, 3.56, 41.3], [-2.32, 2.71, 40.19], [-2.32, 4.4, 39.07], [-3.76, 3.54, 36.93], [-2.31, 4.36, 34.81], [-2.31, 2.67, 33.72], [-3.73, 3.58, 32.59], [-5.19, 4.42, 43.5], [-6.63, 3.56, 41.3], [-5.2, 2.71, 40.19], [-5.2, 4.4, 39.07], [-6.63, 3.54, 36.93], [-5.2, 4.41, 34.79], [-5.18, 2.73, 33.66], [-6.65, 3.61, 32.59]], "relaxed_positions_A": [[-9.87, 4.94, 6.9], [-9.88, 1.92, 6.91], [-8.08, 0.88, 8.46], [-8.08, 3.43, 9.36], [-9.88, 0.87, 10.31], [-9.87, 3.42, 11.2], [-8.08, 2.38, 12.75], [-8.08, 4.45, 12.76], [-9.87, 1.02, 15.81], [-9.87, 3.1, 15.82], [-8.08, 2.05, 17.37], [-8.08, 4.6, 18.27], [-9.87, 2.05, 19.22], [-9.87, 4.6, 20.12], [-8.08, 3.56, 21.67], [-8.08, 0.54, 21.68], [-9.87, 2.2, 24.73], [-9.87, 4.28, 24.74], [-8.08, 3.23, 26.29], [-8.08, 0.65, 27.24], [-9.88, 3.16, 28.16], [-9.91, 0.55, 29.05], [-8.08, 4.56, 30.73], [-6.46, 2.02, 31.03], [-6.28, 4.94, 6.9], [-6.29, 1.92, 6.91], [-4.49, 0.88, 8.46], [-4.49, 3.43, 9.36], [-6.29, 0.87, 10.31], [-6.28, 3.42, 11.2], [-4.49, 2.38, 12.75], [-4.49, 4.45, 12.76], [-6.28, 1.02, 15.81], [-6.28, 3.1, 15.82], [-4.49, 2.05, 17.37], [-4.49, 4.6, 18.27], [-6.28, 2.05, 19.22], [-6.28, 4.6, 20.12], [-4.49, 3.56, 21.67], [-4.49, 0.54, 21.68], [-6.28, 2.2, 24.73], [-6.28, 4.28, 24.74], [-4.49, 3.23, 26.29], [-4.48, 0.7, 27.22], [-6.27, 3.16, 28.16], [-6.25, 0.55, 29.05], [-4.39, 4.87, 30.6], [-2.51, 2.51, 30.98], [-2.69, 4.94, 6.9], [-2.7, 1.92, 6.91], [-0.9, 0.88, 8.46], [-0.9, 3.43, 9.36], [-2.69, 0.87, 10.31], [-2.69, 3.42, 11.2], [-0.9, 2.38, 12.75], [-0.9, 4.45, 12.76], [-2.69, 1.02, 15.81], [-2.69, 3.1, 15.82], [-0.9, 2.05, 17.37], [-0.9, 4.6, 18.27], [-2.69, 2.05, 19.22], [-2.69, 4.6, 20.12], [-0.9, 3.56, 21.67], [-0.9, 0.54, 21.68], [-2.69, 2.2, 24.73], [-2.69, 4.28, 24.74], [-0.9, 3.23, 26.29], [-0.9, 0.71, 27.19], [-2.69, 3.32, 28.12], [-2.63, 0.87, 29.06], [-0.89, 5.08, 30.68], [-13.63, 2.51, 30.98], [-13.46, 4.94, 6.9], [-13.47, 1.92, 6.91], [-11.67, 0.88, 8.46], [-11.67, 3.43, 9.36], [-13.47, 0.87, 10.31], [-13.47, 3.42, 11.2], [-11.67, 2.38, 12.75], [-11.67, 4.45, 12.76], [-13.47, 1.02, 15.81], [-13.47, 3.1, 15.82], [-11.67, 2.05, 17.37], [-11.67, 4.6, 18.27], [-13.47, 2.05, 19.22], [-13.47, 4.6, 20.12], [-11.67, 3.56, 21.67], [-11.67, 0.54, 21.68], [-13.47, 2.2, 24.73], [-13.47, 4.28, 24.74], [-11.67, 3.23, 26.29], [-11.67, 0.7, 27.22], [-13.46, 3.32, 28.12], [-13.52, 0.87, 29.06], [-11.77, 4.87, 30.6], [-9.68, 2.02, 31.03], [-6.64, 1.84, 43.52], [-8.07, 0.98, 41.33], [-6.64, 0.13, 40.21], [-6.64, 1.82, 39.09], [-8.07, 0.96, 36.95], [-6.65, 1.85, 34.8], [-6.61, 0.18, 33.71], [-8.07, 1.05, 32.52], [-9.51, 1.84, 43.52], [-10.94, 0.98, 41.33], [-9.51, 0.13, 40.21], [-9.51, 1.82, 39.09], [-10.95, 0.96, 36.95], [-9.49, 1.85, 34.8], [-9.54, 0.18, 33.71], [-10.96, 0.94, 32.62], [-8.07, 4.38, 43.52], [-9.51, 3.52, 41.33], [-8.07, 2.67, 40.21], [-8.07, 4.37, 39.09], [-9.51, 3.51, 36.95], [-8.07, 4.43, 34.79], [-8.07, 2.74, 33.69], [-9.5, 3.58, 32.64], [-12.38, 1.84, 43.52], [-13.82, 0.98, 41.33], [-12.38, 0.13, 40.21], [-12.38, 1.82, 39.09], [-13.82, 0.96, 36.95], [-12.37, 1.82, 34.8], [-12.42, 0.12, 33.72], [-13.85, 0.93, 32.58], [-10.94, 4.38, 43.52], [-12.38, 3.52, 41.33], [-10.95, 2.67, 40.21], [-10.95, 4.37, 39.09], [-12.38, 3.51, 36.95], [-10.95, 4.37, 34.81], [-10.96, 2.68, 33.69], [-12.38, 3.55, 32.6], [-0.89, 1.84, 43.52], [-2.33, 0.98, 41.33], [-0.89, 0.13, 40.21], [-0.89, 1.82, 39.09], [-2.33, 0.96, 36.95], [-0.89, 1.8, 34.82], [-0.89, 0.09, 33.71], [-2.3, 0.93, 32.58], [-13.82, 4.38, 43.52], [-0.89, 3.52, 41.33], [-13.82, 2.67, 40.21], [-13.82, 4.37, 39.09], [-0.89, 3.51, 36.95], [-13.83, 4.34, 34.81], [-13.83, 2.64, 33.73], [-0.89, 3.45, 32.48], [-3.76, 1.84, 43.52], [-5.2, 0.98, 41.33], [-3.76, 0.13, 40.21], [-3.76, 1.82, 39.09], [-5.2, 0.96, 36.95], [-3.77, 1.82, 34.8], [-3.72, 0.12, 33.72], [-5.18, 0.94, 32.62], [-2.33, 4.38, 43.52], [-3.76, 3.52, 41.33], [-2.33, 2.67, 40.21], [-2.33, 4.37, 39.09], [-3.76, 3.51, 36.95], [-2.32, 4.34, 34.81], [-2.31, 2.64, 33.73], [-3.77, 3.55, 32.6], [-5.2, 4.38, 43.52], [-6.64, 3.52, 41.33], [-5.2, 2.67, 40.21], [-5.2, 4.37, 39.09], [-6.64, 3.51, 36.95], [-5.2, 4.37, 34.81], [-5.18, 2.68, 33.69], [-6.64, 3.58, 32.64]], "largest_force_eV_per_A": 0.035}, "notes_on_the_results": {"warnings": ["The Fermi level has reached r²SCAN's own conduction band, whose carriers hold it back, so the barriers are less sure. The edges are read just behind the relaxed atoms.", "The joined cell has rearranged, moving an atom of S in HfS₃ by 2.2 Å, and another search could end elsewhere.", "The crystals have begun to react or mix, and the values include that. These atoms have lost at least half of their shortest bonds to their own crystal, and are bonded to the other: 8 S of HfS₃ (from S to V)."]}, "run_times": ["structure search with the learned potential PET-MAD and D3 (176 atoms): 352 s on 16 vCPUs (AMD EPYC).", "r²SCAN+rVV10 potentials and edges of a bulk crystal in our DFT code (8 atoms): 7 s on 16 vCPUs (Intel Xeon).", "HSE06 band edges of a bulk crystal in our DFT code (8 atoms): 13 s on 16 vCPUs (Intel Xeon).", "r²SCAN+rVV10 relaxation of a slab in our DFT code, 3 runs (80 to 176 atoms): 35 to 1,092 s each on 16 vCPUs (AMD EPYC).", "r²SCAN+rVV10 single point of a slab in our DFT code, 3 runs (80 to 176 atoms): 21 to 419 s each on 16 vCPUs (AMD EPYC)."]}